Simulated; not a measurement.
{"formula": "Y5TiP6", "space_group": "C2/m", "property": "plasma frequency and Fermi velocity", "method": {"name": "r²SCAN", "program": "The DFT code and BoltzTraP2 26.3.1", "known_error": "In our tests on 28 metals, its plasma frequencies missed the measured ones by 13% in the median and were mostly too high, most of all in the magnets Fe and FeSn, at 1.7 and 2.6 times the measured."}, "notes": ["BoltzTraP2 interpolated the bands from 654 irreducible k-points. The sums over the Fermi surface are at 300 K, without spin–orbit coupling. The plasma frequency is Drude's, unscreened. All electrons are taken to have one mean free path λ, which isn't calculated. Correlations that make electrons heavier are left out."], "structure": {"cell": {"a": 6.814, "b": 11.795, "c": 6.812, "beta": 109.55}, "sites": [["Y", "2a", 0, 0, 0], ["Y", "4g", 0, 0.3301, 0], ["Y", "4h", 0, 0.1657, 0.5], ["Ti", "2d", 0, 0.5, 0.5], ["P", "4i", 0.2645, 0, 0.7408], ["P", "8j", 0.2376, 0.3416, 0.7385]], "relaxed_in": "r²SCAN", "starting_structure": "a guess, made by putting other elements into a known structure and scaling its cell"}, "values": {"plasma_frequency_eV": 2.94, "rms_fermi_velocity_1e5_m_per_s": 5.79, "resistivity_times_mean_free_path_1e-16_ohm_m2": 33.6, "lowest_plasma_frequency_eV": 2.78, "highest_plasma_frequency_eV": 3.16, "resistivity_times_mean_free_path_along_best_axis_1e-16_ohm_m2": 29.8, "resistivity_times_mean_free_path_along_worst_axis_1e-16_ohm_m2": 36.9}, "ground_state": {"method": "r²SCAN", "program": "dft", "energy_above_hull_meV_per_atom": 73, "magnetic_order": "none"}, "notes_on_the_results": {"notes": ["The plasma frequency is 3.16 eV at 20° from the normal to the bc plane, 2.88 at 20° from c and 2.78 along b, with a root mean square of 2.94. On their own k-mesh, these sums have 0.21 states per eV and atom at the Fermi level.", "The resistivity times λ is 29.8 × 10⁻¹⁶ Ω m² at 12° from the normal to the bc plane, 34.9 at 12° from c and 36.9 along b, with a harmonic mean of 33.6."]}, "run_times": {"this_property": ["r²SCAN single point with band energies, 5 runs (12 atoms, 192 k-points): from 12 s (bands at 86 k-points) to 26 s (bands at 320 k-points) on 16 vCPUs (AMD EPYC), summing to 1.7 min.", "BoltzTraP2, band interpolation and Boltzmann transport, 3 runs (12 atoms, 6 bands): from 3 s (86 irreducible k-points) to 4 s (654 irreducible k-points) on 4 vCPUs (AMD EPYC), summing to 11 s.", "Together these used 28 vCPU-minutes."]}}